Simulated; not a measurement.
{"series": "Thermal ALD on TiN(100) from Ti(N(CH3)2)3Cp", "what_changes": "the co-reactant", "about": "These values are gathered from the members' own records, and the series may have further members that aren't given here. A pair of members is compared in the methods that have both. The methods disagree on it if two put it in opposite orders, each by more than any stated margin, and it's otherwise too close to tell if one is within that margin. Signs are counted likewise. A percentage is null where the mean size is within the margin. Agreement between methods doesn't show that they're right.", "quantities": [{"quantity": "the lowest temperature at which the film grows, limited or not, in K", "methods_and_checks": ["Our own mean-field simulations of thermal ALD on one face of the film, every 25 °C from 50 to 650 °C, with rate constants from plane-wave DFT: rev-vdW-DF2's structures and vibrations, and each functional's single points. Doses are 10 Pa of the precursor for 2 s and 100 Pa of each co-reactant for 10 s. optB88-vdW is close kin to rev-vdW-DF2, and RPBE has no dispersion, which can give a molecule a false barrier to landing. The model has only the film's own surface and buries free carbon only where a quantity says so, so it can miss the decomposition that ends a real window. It assumes that by-products never return, so that an uphill cycle can run, that a dose of Si or B limits itself, and that just one layer of a compound film can react in a cycle, and mixes freely. It also assumes that H and a co-reactant's own species don't crowd the precursor's, though in DFT's layers they do. Many windows rest on that, so a note gives rev-vdW-DF2's value with shared crowding where it differs. Each cycle has its own list of steps, whose choice can change a carbon-bearing precursor's growth hundreds of times, and decide whether there is any. A full layer can jam, since a step's products need their whole size in it, which can give a false lack of growth. Growth can be very sensitive to those sizes: making one residue 7% smaller cut one cycle's a hundredfold, and giving fragments that differ only in H their own sizes, in place of one, moved some onsets by over 200 K, in several functionals alike. Growth counts as the film's where it's near its composition, the precursor doesn't go on depositing with its residues, and no one foreign solid stays favoured, with over one atom a nm² of its foreign elements on the face, through all the doses (in unlimited growth, the precursor's) of the last cycle, or of most of the last ones where they swing. One usually is after some dose, so a real film may be impure. Growth doesn't count as self-limited where a longer dose of the precursor, or of a co-reactant with Al or Zn, was found to raise the deposit steeply, to several layers. All four functionals put every checked deposition from a halide, a carbonyl or RuO4 too far uphill, by about half of its enthalpy's mean size, so a lack of growth, or etching, may be false even where they agree. This model missed our pass mark against published processes (70% of each outcome right, and temperatures within 50 K, better than guessing their median and 75% in order). So did an earlier version, whose cases guided its changes. It ran at its own doses, on flat faces, and is fitted to no case, but wasn't built blind to any. Growth counted, self-limited or not, at any temperature that the paper tried, unless one foreign solid stayed favoured. The figures are rev-vdW-DF2's. Its new cases are too few for a pass. Of 6 processes that grew the metal, it grew it in 3, but all of those are just old cases with one more dose. In 6 that grew an oxide or a nitride, it grew no metal, but nothing else either. For 7 precursors, its temperatures of decomposition were a mean 219 K from the published ones (42% of the absolute temperature; +162 K with its sign), or 120 K (23%; +40 K) if their carbon can become graphite, against 85 K for guessing their median. Many of the published ones are only upper bounds, and one is disputed. On the old cases, which are no test of the changes, it grew the metal in 19 of the 24 that did (RPBE in 4, and rev-vdW-DF2 in 2 if every adsorbate crowds every other), and wrongly in 3 of the 11 that didn't. It was off by 78 K (16%; +58 K) in 18 lowest reported temperatures of growth, against 47 K for guessing, and by 267 K (50%; +255 K) in 8 of decomposition, or 126 K (24%; +37 K) with graphite, against 86 K. Temperatures outside 50 to 650 °C count as those ends, and without graphite 9 of the 15 precursors didn't decompose below 650 °C. Most of the processes that grew the metal burn the ligands of Ru, Rh or Ir, and none confirms the model's growth from a chloride, or of a silicide or an aluminide. The model also missed our pass mark on published processes for Co, Cu, Ni, Pt, W and four nitrides, with no silicide or aluminide among them. They were listed beforehand, but the model was then changed after runs on closely related cycles, and a few weren't calculated. In rev-vdW-DF2 it grew the metal in 13 of 15 that did (7 if every adsorbate crowds every other, and 4 in RPBE), though two of those were only a Cu precursor's own decomposition. The count stayed at 13 until more of nitrogen's steps were added, which made it 14, but that came after these results had been seen, so the gain is no test. It grew the metal in just 2 of 12 more that had been set aside as poorer tests. It grew a conducting nitride in 2 of 10 that did, and only from 450 °C. Of 28 that gave an oxide, another nitride or nothing, it wrongly grew the conductor in 11 (4 with that crowding), and nothing in 14. With O₂ or O₃ as the only co-reactant, all 12 processes of Co, Cu, Ni and W really gave oxides, but it gave the metal in 7. It was off by a mean 122 K (23% of the absolute temperature; +89 K with its sign) in 11 lowest reported temperatures of growth, most of all on the nitrides, against 79 K for guessing their median. In 11 temperatures of decomposition, many only bounds and none on Cu or Ni, it was off by 264 K (51%; +264 K), or 135 K (26%; +84 K) with graphite, against 66 K. Those figures count as 650 °C the 2 that didn't grow below that, and the 7 that didn't decompose (1 with graphite)."], "members": [{"member": "(CH3)2NNH2", "note": "None up to 923 K in r²SCAN+rVV10 and RPBE. The cycles already deposit from 623 K in r²SCAN+rVV10 (solid C), and only the favouring of that solid keeps this from counting. How much of it would form wasn't calculated. At 375 °C rev-vdW-DF2 favours solid C after Ti(N(CH3)2)3Cp, by 0.67 eV an atom. The model keeps such atoms on top, for another dose to remove, so a real film may be less pure, or that solid. On a nitride the model has only some of the states through which a real cycle may run, and the metal has to lose its halogens and organic ligands before it joins the film. That can decide the outcome, so a lack of growth may be false. What the precursor deposits by itself may be the film, or a solid that would soon cover the face, though it grows at this face's rates. The precursor's carbon has no sink in the model's main runs, so any that stays shuts the face, and limits the growth by assumption. A lack of deposition by the precursor alone, or a window's upper end, is therefore no sign that it's stable. In the other limit, if its carbon can also become graphite with no barrier, which may be too easy, the precursor alone first goes on depositing at 425 °C in rev-vdW-DF2. Only bare C atoms and chains become graphite, so any other fragments can jam the face, and delay that by over 100 K.", "rev-vdW-DF2": 623.0, "optB88-vdW": 598.0}, {"member": "(CH3)3CNH2", "note": "None up to 923 K in optB88-vdW and RPBE. The cycles already deposit from 623 K in rev-vdW-DF2 (solid C), 623 K in r²SCAN+rVV10 (solid C) and 598 K in optB88-vdW (solid C), and only the favouring of that solid keeps this from counting. How much of it would form wasn't calculated. At 375 °C rev-vdW-DF2 favours solid C after Ti(N(CH3)2)3Cp, by 0.66 eV an atom. The model keeps such atoms on top, for another dose to remove, so a real film may be less pure, or that solid. On a nitride the model has only some of the states through which a real cycle may run, and the metal has to lose its halogens and organic ligands before it joins the film. That can decide the outcome, so a lack of growth may be false. In rev-vdW-DF2 a deposit of another composition grows at 425 to 600 °C, which doesn't count as the film. At 425 °C the solids gain 0.28 N for each Ti. What the precursor deposits by itself may be the film, or a solid that would soon cover the face, though it grows at this face's rates. The precursor's carbon has no sink in the model's main runs, so any that stays shuts the face, and limits the growth by assumption. A lack of deposition by the precursor alone, or a window's upper end, is therefore no sign that it's stable. In the other limit, if its carbon can also become graphite with no barrier, which may be too easy, the precursor alone first goes on depositing at 425 °C in rev-vdW-DF2. Only bare C atoms and chains become graphite, so any other fragments can jam the face, and delay that by over 100 K.", "rev-vdW-DF2": 648.0, "r²SCAN+rVV10": 723.0}, {"member": "H2 and then NH3", "note": "None up to 923 K in RPBE. The cycles already deposit from 598 K in r²SCAN+rVV10 (solid C) and 573 K in optB88-vdW (solid C), and only the favouring of that solid keeps this from counting. How much of it would form wasn't calculated. At 350 °C rev-vdW-DF2 favours solid C after Ti(N(CH3)2)3Cp, by 0.64 eV an atom; and C after H2, by 0.53 eV an atom. The model keeps such atoms on top, for another dose to remove, so a real film may be less pure, or that solid. On a nitride the model has only some of the states through which a real cycle may run, and the metal has to lose its halogens and organic ligands before it joins the film. That can decide the outcome, so a lack of growth may be false. What the precursor deposits by itself may be the film, or a solid that would soon cover the face, though it grows at this face's rates. The precursor's carbon has no sink in the model's main runs, so any that stays shuts the face, and limits the growth by assumption. A lack of deposition by the precursor alone, or a window's upper end, is therefore no sign that it's stable. In the other limit, if its carbon can also become graphite with no barrier, which may be too easy, the precursor alone first goes on depositing at 425 °C in rev-vdW-DF2. Only bare C atoms and chains become graphite, so any other fragments can jam the face, and delay that by over 100 K.", "rev-vdW-DF2": 598.0, "r²SCAN+rVV10": 673.0, "optB88-vdW": 648.0}, {"member": "N2H4", "note": "None up to 923 K in RPBE. At 350 °C rev-vdW-DF2 favours solid C after Ti(N(CH3)2)3Cp, by 0.66 eV an atom. The model keeps such atoms on top, for another dose to remove, so a real film may be less pure, or that solid. On a nitride the model has only some of the states through which a real cycle may run, and the metal has to lose its halogens and organic ligands before it joins the film. That can decide the outcome, so a lack of growth may be false. What the precursor deposits by itself may be the film, or a solid that would soon cover the face, though it grows at this face's rates. The precursor's carbon has no sink in the model's main runs, so any that stays shuts the face, and limits the growth by assumption. A lack of deposition by the precursor alone, or a window's upper end, is therefore no sign that it's stable. In the other limit, if its carbon can also become graphite with no barrier, which may be too easy, the precursor alone first goes on depositing at 425 °C in rev-vdW-DF2. Only bare C atoms and chains become graphite, so any other fragments can jam the face, and delay that by over 100 K.", "rev-vdW-DF2": 598.0, "r²SCAN+rVV10": 648.0, "optB88-vdW": 598.0}, {"member": "NH3", "note": "None up to 923 K in RPBE. The cycles already deposit from 623 K in r²SCAN+rVV10 (solid C) and 573 K in optB88-vdW (solid C), and only the favouring of that solid keeps this from counting. How much of it would form wasn't calculated. At 350 °C rev-vdW-DF2 favours solid C after Ti(N(CH3)2)3Cp, by 0.65 eV an atom. The model keeps such atoms on top, for another dose to remove, so a real film may be less pure, or that solid. On a nitride the model has only some of the states through which a real cycle may run, and the metal has to lose its halogens and organic ligands before it joins the film. That can decide the outcome, so a lack of growth may be false. What the precursor deposits by itself may be the film, or a solid that would soon cover the face, though it grows at this face's rates. The precursor's carbon has no sink in the model's main runs, so any that stays shuts the face, and limits the growth by assumption. A lack of deposition by the precursor alone, or a window's upper end, is therefore no sign that it's stable. In the other limit, if its carbon can also become graphite with no barrier, which may be too easy, the precursor alone first goes on depositing at 425 °C in rev-vdW-DF2. Only bare C atoms and chains become graphite, so any other fragments can jam the face, and delay that by over 100 K.", "rev-vdW-DF2": 598.0, "r²SCAN+rVV10": 673.0, "optB88-vdW": 648.0}, {"member": "NH3 and then H2", "note": "None up to 923 K in RPBE. The cycles already deposit from 598 K in r²SCAN+rVV10 (solid C) and 573 K in optB88-vdW (solid C), and only the favouring of that solid keeps this from counting. How much of it would form wasn't calculated. At 350 °C rev-vdW-DF2 favours solid C after Ti(N(CH3)2)3Cp, by 0.63 eV an atom. The model keeps such atoms on top, for another dose to remove, so a real film may be less pure, or that solid. On a nitride the model has only some of the states through which a real cycle may run, and the metal has to lose its halogens and organic ligands before it joins the film. That can decide the outcome, so a lack of growth may be false. What the precursor deposits by itself may be the film, or a solid that would soon cover the face, though it grows at this face's rates. The precursor's carbon has no sink in the model's main runs, so any that stays shuts the face, and limits the growth by assumption. A lack of deposition by the precursor alone, or a window's upper end, is therefore no sign that it's stable. In the other limit, if its carbon can also become graphite with no barrier, which may be too easy, the precursor alone first goes on depositing at 425 °C in rev-vdW-DF2. Only bare C atoms and chains become graphite, so any other fragments can jam the face, and delay that by over 100 K.", "rev-vdW-DF2": 598.0, "r²SCAN+rVV10": 673.0, "optB88-vdW": 648.0}], "agreement": {"margin": 25.0, "all methods": {"on_each_member's_sign": {"agree": 6, "disagree": 0}, "on_each_pair's_order": {"agree": 4, "disagree": 0, "too_close_to_tell": 10}}, "optB88-vdW against rev-vdW-DF2": {"on_each_member's_sign": {"agree": 5, "disagree": 0}, "on_each_pair's_order": {"agree": 0, "disagree": 0, "too_close_to_tell": 10}, "mean_difference": 25.0, "mean_absolute_difference_as_percent_of_the_mean_size": 5.8, "mean_absolute_difference_in_changes_between_members_as_percent_of_their_mean_size": null}, "r²SCAN+rVV10 against rev-vdW-DF2": {"on_each_member's_sign": {"agree": 5, "disagree": 0}, "on_each_pair's_order": {"agree": 4, "disagree": 0, "too_close_to_tell": 6}, "mean_difference": 70.0, "mean_absolute_difference_as_percent_of_the_mean_size": 11.5, "mean_absolute_difference_in_changes_between_members_as_percent_of_their_mean_size": null}}}, {"quantity": "the width of the film's window of self-limited growth up to 400 °C, in K (25 for each temperature in it)", "methods_and_checks": ["Our own mean-field simulations of thermal ALD on one face of the film, every 25 °C from 50 to 650 °C, with rate constants from plane-wave DFT: rev-vdW-DF2's structures and vibrations, and each functional's single points. Doses are 10 Pa of the precursor for 2 s and 100 Pa of each co-reactant for 10 s. optB88-vdW is close kin to rev-vdW-DF2, and RPBE has no dispersion, which can give a molecule a false barrier to landing. The model has only the film's own surface and buries free carbon only where a quantity says so, so it can miss the decomposition that ends a real window. It assumes that by-products never return, so that an uphill cycle can run, that a dose of Si or B limits itself, and that just one layer of a compound film can react in a cycle, and mixes freely. It also assumes that H and a co-reactant's own species don't crowd the precursor's, though in DFT's layers they do. Many windows rest on that, so a note gives rev-vdW-DF2's value with shared crowding where it differs. Each cycle has its own list of steps, whose choice can change a carbon-bearing precursor's growth hundreds of times, and decide whether there is any. A full layer can jam, since a step's products need their whole size in it, which can give a false lack of growth. Growth can be very sensitive to those sizes: making one residue 7% smaller cut one cycle's a hundredfold, and giving fragments that differ only in H their own sizes, in place of one, moved some onsets by over 200 K, in several functionals alike. Growth counts as the film's where it's near its composition, the precursor doesn't go on depositing with its residues, and no one foreign solid stays favoured, with over one atom a nm² of its foreign elements on the face, through all the doses (in unlimited growth, the precursor's) of the last cycle, or of most of the last ones where they swing. One usually is after some dose, so a real film may be impure. Growth doesn't count as self-limited where a longer dose of the precursor, or of a co-reactant with Al or Zn, was found to raise the deposit steeply, to several layers. All four functionals put every checked deposition from a halide, a carbonyl or RuO4 too far uphill, by about half of its enthalpy's mean size, so a lack of growth, or etching, may be false even where they agree. This model missed our pass mark against published processes (70% of each outcome right, and temperatures within 50 K, better than guessing their median and 75% in order). So did an earlier version, whose cases guided its changes. It ran at its own doses, on flat faces, and is fitted to no case, but wasn't built blind to any. Growth counted, self-limited or not, at any temperature that the paper tried, unless one foreign solid stayed favoured. The figures are rev-vdW-DF2's. Its new cases are too few for a pass. Of 6 processes that grew the metal, it grew it in 3, but all of those are just old cases with one more dose. In 6 that grew an oxide or a nitride, it grew no metal, but nothing else either. For 7 precursors, its temperatures of decomposition were a mean 219 K from the published ones (42% of the absolute temperature; +162 K with its sign), or 120 K (23%; +40 K) if their carbon can become graphite, against 85 K for guessing their median. Many of the published ones are only upper bounds, and one is disputed. On the old cases, which are no test of the changes, it grew the metal in 19 of the 24 that did (RPBE in 4, and rev-vdW-DF2 in 2 if every adsorbate crowds every other), and wrongly in 3 of the 11 that didn't. It was off by 78 K (16%; +58 K) in 18 lowest reported temperatures of growth, against 47 K for guessing, and by 267 K (50%; +255 K) in 8 of decomposition, or 126 K (24%; +37 K) with graphite, against 86 K. Temperatures outside 50 to 650 °C count as those ends, and without graphite 9 of the 15 precursors didn't decompose below 650 °C. Most of the processes that grew the metal burn the ligands of Ru, Rh or Ir, and none confirms the model's growth from a chloride, or of a silicide or an aluminide. The model also missed our pass mark on published processes for Co, Cu, Ni, Pt, W and four nitrides, with no silicide or aluminide among them. They were listed beforehand, but the model was then changed after runs on closely related cycles, and a few weren't calculated. In rev-vdW-DF2 it grew the metal in 13 of 15 that did (7 if every adsorbate crowds every other, and 4 in RPBE), though two of those were only a Cu precursor's own decomposition. The count stayed at 13 until more of nitrogen's steps were added, which made it 14, but that came after these results had been seen, so the gain is no test. It grew the metal in just 2 of 12 more that had been set aside as poorer tests. It grew a conducting nitride in 2 of 10 that did, and only from 450 °C. Of 28 that gave an oxide, another nitride or nothing, it wrongly grew the conductor in 11 (4 with that crowding), and nothing in 14. With O₂ or O₃ as the only co-reactant, all 12 processes of Co, Cu, Ni and W really gave oxides, but it gave the metal in 7. It was off by a mean 122 K (23% of the absolute temperature; +89 K with its sign) in 11 lowest reported temperatures of growth, most of all on the nitrides, against 79 K for guessing their median. In 11 temperatures of decomposition, many only bounds and none on Cu or Ni, it was off by 264 K (51%; +264 K), or 135 K (26%; +84 K) with graphite, against 66 K. Those figures count as 650 °C the 2 that didn't grow below that, and the 7 that didn't decompose (1 with graphite)."], "members": [{"member": "(CH3)2NNH2", "note": "At 375 °C rev-vdW-DF2 favours solid C after Ti(N(CH3)2)3Cp, by 0.67 eV an atom. The model keeps such atoms on top, for another dose to remove, so a real film may be less pure, or that solid. On a nitride the model has only some of the states through which a real cycle may run, and the metal has to lose its halogens and organic ligands before it joins the film. That can decide the outcome, so a lack of growth may be false. What the precursor deposits by itself may be the film, or a solid that would soon cover the face, though it grows at this face's rates. The precursor's carbon has no sink in the model's main runs, so any that stays shuts the face, and limits the growth by assumption. A lack of deposition by the precursor alone, or a window's upper end, is therefore no sign that it's stable. In the other limit, if its carbon can also become graphite with no barrier, which may be too easy, the precursor alone first goes on depositing at 425 °C in rev-vdW-DF2. Only bare C atoms and chains become graphite, so any other fragments can jam the face, and delay that by over 100 K.", "rev-vdW-DF2": 50.0, "r²SCAN+rVV10": 0.0, "optB88-vdW": 75.0, "RPBE": 0.0}, {"member": "(CH3)3CNH2", "note": "At 375 °C rev-vdW-DF2 favours solid C after Ti(N(CH3)2)3Cp, by 0.66 eV an atom. The model keeps such atoms on top, for another dose to remove, so a real film may be less pure, or that solid. On a nitride the model has only some of the states through which a real cycle may run, and the metal has to lose its halogens and organic ligands before it joins the film. That can decide the outcome, so a lack of growth may be false. In rev-vdW-DF2 a deposit of another composition grows at 425 to 600 °C, which doesn't count as the film. At 425 °C the solids gain 0.28 N for each Ti. What the precursor deposits by itself may be the film, or a solid that would soon cover the face, though it grows at this face's rates. The precursor's carbon has no sink in the model's main runs, so any that stays shuts the face, and limits the growth by assumption. A lack of deposition by the precursor alone, or a window's upper end, is therefore no sign that it's stable. In the other limit, if its carbon can also become graphite with no barrier, which may be too easy, the precursor alone first goes on depositing at 425 °C in rev-vdW-DF2. Only bare C atoms and chains become graphite, so any other fragments can jam the face, and delay that by over 100 K.", "rev-vdW-DF2": 25.0, "r²SCAN+rVV10": 0.0, "optB88-vdW": 0.0, "RPBE": 0.0}, {"member": "H2 and then NH3", "note": "At 350 °C rev-vdW-DF2 favours solid C after Ti(N(CH3)2)3Cp, by 0.64 eV an atom; and C after H2, by 0.53 eV an atom. The model keeps such atoms on top, for another dose to remove, so a real film may be less pure, or that solid. On a nitride the model has only some of the states through which a real cycle may run, and the metal has to lose its halogens and organic ligands before it joins the film. That can decide the outcome, so a lack of growth may be false. What the precursor deposits by itself may be the film, or a solid that would soon cover the face, though it grows at this face's rates. The precursor's carbon has no sink in the model's main runs, so any that stays shuts the face, and limits the growth by assumption. A lack of deposition by the precursor alone, or a window's upper end, is therefore no sign that it's stable. In the other limit, if its carbon can also become graphite with no barrier, which may be too easy, the precursor alone first goes on depositing at 425 °C in rev-vdW-DF2. Only bare C atoms and chains become graphite, so any other fragments can jam the face, and delay that by over 100 K.", "rev-vdW-DF2": 75.0, "r²SCAN+rVV10": 25.0, "optB88-vdW": 25.0, "RPBE": 0.0}, {"member": "N2H4", "note": "At 350 °C rev-vdW-DF2 favours solid C after Ti(N(CH3)2)3Cp, by 0.66 eV an atom. The model keeps such atoms on top, for another dose to remove, so a real film may be less pure, or that solid. On a nitride the model has only some of the states through which a real cycle may run, and the metal has to lose its halogens and organic ligands before it joins the film. That can decide the outcome, so a lack of growth may be false. What the precursor deposits by itself may be the film, or a solid that would soon cover the face, though it grows at this face's rates. The precursor's carbon has no sink in the model's main runs, so any that stays shuts the face, and limits the growth by assumption. A lack of deposition by the precursor alone, or a window's upper end, is therefore no sign that it's stable. In the other limit, if its carbon can also become graphite with no barrier, which may be too easy, the precursor alone first goes on depositing at 425 °C in rev-vdW-DF2. Only bare C atoms and chains become graphite, so any other fragments can jam the face, and delay that by over 100 K.", "rev-vdW-DF2": 75.0, "r²SCAN+rVV10": 50.0, "optB88-vdW": 50.0, "RPBE": 0.0}, {"member": "NH3", "note": "At 350 °C rev-vdW-DF2 favours solid C after Ti(N(CH3)2)3Cp, by 0.65 eV an atom. The model keeps such atoms on top, for another dose to remove, so a real film may be less pure, or that solid. On a nitride the model has only some of the states through which a real cycle may run, and the metal has to lose its halogens and organic ligands before it joins the film. That can decide the outcome, so a lack of growth may be false. What the precursor deposits by itself may be the film, or a solid that would soon cover the face, though it grows at this face's rates. The precursor's carbon has no sink in the model's main runs, so any that stays shuts the face, and limits the growth by assumption. A lack of deposition by the precursor alone, or a window's upper end, is therefore no sign that it's stable. In the other limit, if its carbon can also become graphite with no barrier, which may be too easy, the precursor alone first goes on depositing at 425 °C in rev-vdW-DF2. Only bare C atoms and chains become graphite, so any other fragments can jam the face, and delay that by over 100 K.", "rev-vdW-DF2": 75.0, "r²SCAN+rVV10": 25.0, "optB88-vdW": 25.0, "RPBE": 0.0}, {"member": "NH3 and then H2", "note": "At 350 °C rev-vdW-DF2 favours solid C after Ti(N(CH3)2)3Cp, by 0.63 eV an atom. The model keeps such atoms on top, for another dose to remove, so a real film may be less pure, or that solid. On a nitride the model has only some of the states through which a real cycle may run, and the metal has to lose its halogens and organic ligands before it joins the film. That can decide the outcome, so a lack of growth may be false. What the precursor deposits by itself may be the film, or a solid that would soon cover the face, though it grows at this face's rates. The precursor's carbon has no sink in the model's main runs, so any that stays shuts the face, and limits the growth by assumption. A lack of deposition by the precursor alone, or a window's upper end, is therefore no sign that it's stable. In the other limit, if its carbon can also become graphite with no barrier, which may be too easy, the precursor alone first goes on depositing at 425 °C in rev-vdW-DF2. Only bare C atoms and chains become graphite, so any other fragments can jam the face, and delay that by over 100 K.", "rev-vdW-DF2": 75.0, "r²SCAN+rVV10": 25.0, "optB88-vdW": 25.0, "RPBE": 0.0}], "agreement": {"margin": 25.0, "all methods but RPBE": {"on_each_member's_sign": {"agree": 1, "disagree": 0, "too_close_to_tell": 5}, "on_each_pair's_order": {"agree": 1, "disagree": 0, "too_close_to_tell": 14}}, "all methods": {"on_each_member's_sign": {"agree": 0, "disagree": 0, "too_close_to_tell": 6}, "on_each_pair's_order": {"agree": 0, "disagree": 0, "too_close_to_tell": 15}}, "r²SCAN+rVV10 against rev-vdW-DF2": {"on_each_member's_sign": {"agree": 1, "disagree": 0, "too_close_to_tell": 5}, "on_each_pair's_order": {"agree": 1, "disagree": 0, "too_close_to_tell": 14}, "mean_difference": -41.7, "mean_absolute_difference_as_percent_of_the_mean_size": 66.7, "mean_absolute_difference_in_changes_between_members_as_percent_of_their_mean_size": null}, "optB88-vdW against rev-vdW-DF2": {"on_each_member's_sign": {"agree": 2, "disagree": 0, "too_close_to_tell": 4}, "on_each_pair's_order": {"agree": 1, "disagree": 0, "too_close_to_tell": 14}, "mean_difference": -29.2, "mean_absolute_difference_as_percent_of_the_mean_size": 60.0, "mean_absolute_difference_in_changes_between_members_as_percent_of_their_mean_size": null}, "RPBE against rev-vdW-DF2": {"on_each_member's_sign": {"agree": 0, "disagree": 0, "too_close_to_tell": 6}, "on_each_pair's_order": {"agree": 0, "disagree": 0, "too_close_to_tell": 15}, "mean_difference": -62.5, "mean_absolute_difference_as_percent_of_the_mean_size": 100.0, "mean_absolute_difference_in_changes_between_members_as_percent_of_their_mean_size": null}}}]}